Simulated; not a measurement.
{"formula": "FeTa2S5", "space_group": "Cmcm", "property": "magnetic ground state among collinear orders", "method": {"name": "r²SCAN+rVV10", "program": "dft", "known_error": "On metals of V to Ni other than oxides and halides in our tests, it told rightly whether a magnet has a net moment or is an antiferromagnet in 82 of 96, made strong magnets' net moments 14% too large on average, and gave moments to 13 of 22 that have no magnetic order. Its competing phases and elements may have used any of our builds. Put on one zero, their energies agreed within 0.13 meV per atom in nine of ten, but about one magnetic run in fifty ended in another state."}, "notes": ["The moments are spins alone, and a site's is that within a sphere whose radius is about 0.4 of its atom's shortest bond.", "The values with spin–orbit coupling rest on a further run, with no atom moved and the spins started along c. All the others leave it out.", "Plain r²SCAN's moments in the antiferromagnetic metals that we tested were about right where the measured ones are large, but 1 to 2 μB too high where those are about 2 μB or less. Plain r²SCAN also gives moments, small or large, to many metals that have no magnetic order."], "caution": "Some of these results are doubtful; see the notes after them.", "structure": {"cell": {"a": 3.374, "b": 12.4, "c": 15.11}, "sites": [["Fe", "4c", 0, 0.1869, 0.25], ["Ta", "8f", 0, 0.281, 0.6055], ["S", "4c", 0, 0.8106, 0.25], ["S", "8f", 0, 0.0802, 0.1328], ["S", "8f", 0, 0.3506, 0.0517]], "relaxed_in": "r²SCAN+rVV10", "starting_structure": "a guess, made by putting other elements into another crystal's structure, and relaxing or resizing it with learned potentials"}, "values": {"magnetic_order": "antiferromagnetic", "kind_of_order_is_decided_in_this_method": true, "net_moment_μB_per_formula_unit": 0.0, "site_moments_μB": {"Fe": [1.98, -1.98]}, "with_spin_orbit": {"sizes_of_spin_moments_μB": {"Fe": 1.98}}, "without_it_on_the_same_k_points": {"sizes_of_spin_moments_μB": {"Fe": 1.98}}, "list_of_orders": [{"order": "the ground state's order (spins opposed in all of the Fe–Fe pairs at 3.40 Å, half at 6.42 Å and half at 7.90 Å)", "energy_meV_per_magnetic_atom": -10.9}, {"order": "spins opposed in half of the Fe–Fe pairs at 3.40 Å, 3/4 at 6.42 Å and 1/4 at 7.90 Å", "energy_meV_per_magnetic_atom": -6.9}, {"order": "spins opposed in none of the Fe–Fe pairs at 3.40 Å, all at 6.42 Å and none at 7.90 Å", "energy_meV_per_magnetic_atom": -1.1}, {"order": "parallel spins", "energy_meV_per_magnetic_atom": 0}]}, "ground_state": {"method": "r²SCAN+rVV10", "program": "dft", "energy_above_hull_meV_per_atom": 60}, "notes_on_the_results": {"notes": ["By their coarse meshes of k-points, the list's energies can be several meV off.", "Spins are opposed in all of the Fe–Fe pairs at 3.37 Å. The spins form (110) layers 1.2 to 2.0 Å apart, two up and two down.", "This is the lowest state found from 14 collinear starts. The list's distances and energies, per Fe, are from rougher runs with fewer k-points, on the structure relaxed from parallel spins. With the two compared states relaxed and with the full k-points, this state lies 22 meV per Fe below parallel spins. The list leaves out further states, from +8.4 up.", "The ground state's bands, in r²SCAN+rVV10, touch or overlap only slightly, and that functional can close a real gap."]}}